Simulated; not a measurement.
{"series": "Single impacts of H at 5 eV on bare monoclinic HfO₂(-111), along the normal", "what_changes": "the aim", "about": "These values are gathered from the members' own records, and the series may have further members that aren't given here. A pair of members is compared in the methods that have both. The methods disagree on it if two put it in opposite orders, each by more than any stated margin, and it's otherwise too close to tell if one is within that margin. Signs are counted likewise. A percentage is null where the mean size is within the margin. Agreement between methods doesn't show that they're right.", "quantities": [{"quantity": "the share of its energy that the projectile takes away, in %", "methods_and_checks": ["Each value is from one trajectory of a neutral atom into a slab at rest, by Born–Oppenheimer dynamics in VASP in the functional that is named. It hasn't been checked against measurements. The periodic cells are small, which can change what leaves and the damage. Such cells were tested against much larger ones with Ar, on a learned potential. Where either cell lost an atom off its top, both lost as many in about 70%. The counts of broken bonds differed by 28% of their mean. Bonds are judged by distance."], "members": [{"member": "a point 0.1 Å from the highest Hf atom", "note": "In r²SCAN: The H is reflected, and keeps 4.79 eV (95.9% of its energy). Nothing else leaves within 79 fs. No bond is left broken or new. Its own record lists a doubt.", "r²SCAN": 95.9}, {"member": "point 1 of an evenly scattered sequence", "note": "In r²SCAN: The H stays, and once relaxed lies 2.8 Å beneath the host's top, bonded to 2 Hf (2.33 to 2.35 Å). Nothing leaves within 241 fs. Once relaxed, the slab's remaining atoms are within 0.2 Å of their places, and no bond between them is broken or new. Its own record lists a doubt.", "r²SCAN": 0.0}]}, {"quantity": "the projectile's greatest depth beneath the host's highest atom, in Å", "methods_and_checks": ["Each value is from one trajectory of a neutral atom into a slab at rest, by Born–Oppenheimer dynamics in VASP in the functional that is named. It hasn't been checked against measurements."], "members": [{"member": "a point 0.1 Å from the highest Hf atom", "note": "Its own record lists a doubt.", "r²SCAN": -0.34}, {"member": "point 1 of an evenly scattered sequence", "note": "Its own record lists a doubt.", "r²SCAN": 3.75}]}, {"quantity": "the greatest kinetic energy of any of the slab's atoms, in eV", "methods_and_checks": ["Each value is from one trajectory of a neutral atom into a slab at rest, by Born–Oppenheimer dynamics in VASP in the functional that is named. It hasn't been checked against measurements."], "members": [{"member": "a point 0.1 Å from the highest Hf atom", "note": "Its own record lists a doubt.", "r²SCAN": 0.11}, {"member": "point 1 of an evenly scattered sequence", "note": "Its own record lists a doubt.", "r²SCAN": 0.3}]}, {"quantity": "the potential energy at the step with the greatest force on the projectile, in eV", "methods_and_checks": ["Single points in VASP on structures from one r²SCAN trajectory for each member, counted from the slab at rest and the projectile far away. All the methods share those structures, and what an impact leaves is partly chance, so their agreement doesn't make a jump between members a trend. No such energy has been checked against a measurement."], "members": [{"member": "a point 0.1 Å from the highest Hf atom", "note": "Its own record lists a doubt.", "r²SCAN": 4.91, "r²SCAN+rVV10": 4.88, "PBEsol": 4.73, "RPBE": 5.12}, {"member": "point 1 of an evenly scattered sequence", "note": "Its own record lists a doubt.", "r²SCAN": 4.12, "r²SCAN+rVV10": 4.07, "PBEsol": 3.73, "RPBE": 4.31}], "agreement": {"margin": 0.2, "all methods": {"on_each_member's_sign": {"agree": 2, "disagree": 0}, "on_each_pair's_order": {"agree": 1, "disagree": 0}}, "r²SCAN+rVV10 against r²SCAN": {"on_each_member's_sign": {"agree": 2, "disagree": 0}, "on_each_pair's_order": {"agree": 1, "disagree": 0}, "mean_difference": -0.04, "mean_absolute_difference_as_percent_of_the_mean_size": 0.9, "mean_absolute_difference_in_changes_between_members_as_percent_of_their_mean_size": 2.5}, "PBEsol against r²SCAN": {"on_each_member's_sign": {"agree": 2, "disagree": 0}, "on_each_pair's_order": {"agree": 1, "disagree": 0}, "mean_difference": -0.285, "mean_absolute_difference_as_percent_of_the_mean_size": 6.3, "mean_absolute_difference_in_changes_between_members_as_percent_of_their_mean_size": 26.6}, "RPBE against r²SCAN": {"on_each_member's_sign": {"agree": 2, "disagree": 0}, "on_each_pair's_order": {"agree": 1, "disagree": 0}, "mean_difference": 0.2, "mean_absolute_difference_as_percent_of_the_mean_size": 4.4, "mean_absolute_difference_in_changes_between_members_as_percent_of_their_mean_size": 2.5}}}]}